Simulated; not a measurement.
{"series": "The size of B on a site of C in crystals with a gap, at the charge +1", "what_changes": "the host", "about": "These values are gathered from the members' own records, and the series may have further members that aren't given here. A pair of members is compared in the methods that have both. The methods disagree on it if two put it in opposite orders, each by more than any stated margin, and it's otherwise too close to tell if one is within that margin. Signs are counted likewise. A percentage is null where the mean size is within the margin. Agreement between methods doesn't show that they're right.", "quantities": [{"quantity": "the relaxation volume with the Fermi level tied to the conduction band's edge, in Å³", "methods_and_checks": ["Plane-wave PAW DFT, from supercells' stresses, with each method on its own lattice. Against measurements, and as a share of their mean size, HSE06 missed the volumes of 12 dopants in Si, Ge, GaAs and diamond by 20% on average, the pressure shifts of 16 levels in Si, Ge, GaAs and InP by 19%, and the traceless dipoles of 6 defects in Si and diamond by 26%, with every clear sign right. Most of those levels' shifts are largely the band's own. No other host was checked, and so no oxide or nitride."], "members": [{"member": "3C-SiC", "HSE06": 4.3, "DD-r²SCAN": 4.4, "r²SCAN": 4.3}, {"member": "4H-SiC", "HSE06": 5.0, "DD-r²SCAN": 5.2, "r²SCAN": 5.1}], "agreement": {"margin": 0.7, "all methods": {"on_each_member's_sign": {"agree": 2, "disagree": 0}, "on_each_pair's_order": {"agree": 0, "disagree": 0, "too_close_to_tell": 1}}, "DD-r²SCAN against HSE06": {"on_each_member's_sign": {"agree": 2, "disagree": 0}, "on_each_pair's_order": {"agree": 0, "disagree": 0, "too_close_to_tell": 1}, "mean_difference": 0.15, "mean_absolute_difference_as_percent_of_the_mean_size": 3.2, "mean_absolute_difference_in_changes_between_members_as_percent_of_their_mean_size": 14.3}, "r²SCAN against HSE06": {"on_each_member's_sign": {"agree": 2, "disagree": 0}, "on_each_pair's_order": {"agree": 0, "disagree": 0, "too_close_to_tell": 1}, "mean_difference": 0.05, "mean_absolute_difference_as_percent_of_the_mean_size": 1.1, "mean_absolute_difference_in_changes_between_members_as_percent_of_their_mean_size": 14.3}}}]}